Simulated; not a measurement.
{"property": "segregation of a dopant, solute or vacancy to a planar fault", "host": "Ru", "host_structure": "hcp", "fault": "top of the slip by 1/3[-1 2 -1 0] on (1 0 -1 0)", "guest": "Mo on a site of Ru", "series": ["Guests on sites of Ru at the top of the slip by 1/3[-1 2 -1 0] on (1 0 -1 0) in hcp Ru"], "definition": "A segregation energy is that of the cell with the guest at a site, less that with it at the reference, 10.2 Å from the fault's middle. A negative one means that the fault binds the guest. The crystal has slipped by 0.40 of the vector, where its energy is highest, so a negative one lowers the barrier to slip.", "method": "r²SCAN, with plane waves and PAW, in a fixed periodic cell of 144 sites, in which the faults lie 21 Å apart and the guest 10.1 Å from its images. The learned potential PET-MAD, which knows no charge, relaxed 15 starts, with the guest or its neighbours pushed off each site. r²SCAN relaxed every atom, from each ideal site, keeping each start's symmetry, with each atomic plane's centre held sideways. The plane waves faded out smoothly about a cutoff of 450 eV, with Gaussian smearing of 0.2 eV, and energies are taken to zero width. It was relaxed on 4×4×1 k-points, and its energy is on 6×6×2. The DFT code's search for lower electronic states ran on each final structure, on the coarser mesh, and included magnetic ones. PBEsol and RPBE repeated the main sites as single points on r²SCAN's structures, at 360 and 360 eV. The structures were scaled by 0.996 for PBEsol and 1.011 for RPBE, which brings the pure host to that functional's own volume. There is no spin–orbit coupling, and no vibration or temperature. Neighbours are listed out to 3.22 Å, or to 1.22 times the nearest one's distance if that is more.", "known_errors": "These segregation energies haven't been checked against measurements. Wider or longer cells, or denser k-meshes, moved the energies of ten substitutional solutes in nonmagnetic elemental metals by 0.005 eV (5%) on average, and at most by 0.02. Larger cells weren't tried in compounds. A search with three times the starts and no symmetry changed one of 13 cases drawn at random, none of them an interstitial, by over 0.01 eV. That was Ni in TiN, by 0.06, which can leave its site in several directions. A metal's expansion is an estimate, corrected by the finer mesh's stress and a guessed stiffness, and can differ by 0.05 Å from its relaxed structure's.", "doubts": ["Some of these results are doubtful; see the notes after them."], "segregation_energy_on_the_site_nearest_the_fault's_middle_eV": {"r2SCAN": -0.252, "PBEsol": -0.252, "RPBE": -0.213}, "agreement": "The methods agree on the sign. They span 0.039, or 16% of their mean size.", "sites": [{"height_ang": -0.83, "segregation_energy_eV": {"r2SCAN": -0.252, "PBEsol": -0.252, "RPBE": -0.213}, "r2SCAN": {"without_the_guest": {"neighbours_ang": "1 Ru at 2.570, 4 Ru at 2.678, 2 Ru at 2.704, 2 Ru at 2.724, 2 Ru at 2.911, 2 Ru at 3.152", "bader_charge_e": 0.0}, "neighbours_ang": "1 Ru at 2.541, 2 Ru at 2.689, 1 Ru at 2.696, 2 Ru at 2.706, 1 Ru at 2.753, 2 Ru at 2.770, 2 Ru at 2.936, 2 Ru at 3.103", "move_off_the_site_ang": 0.05, "bader_charge_e": 0.84, "segregation_on_the_coarser_mesh_eV": -0.256}}, {"height_ang": -1.73, "segregation_energy_eV": {"r2SCAN": -0.163, "PBEsol": -0.147, "RPBE": -0.136}, "r2SCAN": {"without_the_guest": {"neighbours_ang": "1 Ru at 2.570, 2 Ru at 2.589, 2 Ru at 2.639, 4 Ru at 2.678, 2 Ru at 2.704", "bader_charge_e": 0.0}, "neighbours_ang": "1 Ru at 2.555, 2 Ru at 2.601, 1 Ru at 2.677, 1 Ru at 2.691, 3 Ru at 2.696, 2 Ru at 2.704, 1 Ru at 2.723", "move_off_the_site_ang": 0.03, "bader_charge_e": 0.83, "segregation_on_the_coarser_mesh_eV": -0.168}}, {"height_ang": -3.2, "segregation_energy_eV": {"r2SCAN": -0.113}, "r2SCAN": {"without_the_guest": {"neighbours_ang": "2 Ru at 2.589, 4 Ru at 2.647, 2 Ru at 2.704, 4 Ru at 2.725", "bader_charge_e": 0.01}, "neighbours_ang": "2 Ru at 2.584, 4 Ru at 2.669, 2 Ru at 2.714, 2 Ru at 2.718, 2 Ru at 2.772", "move_off_the_site_ang": 0.04, "bader_charge_e": 0.86, "segregation_on_the_coarser_mesh_eV": -0.121}}, {"height_ang": -8.68, "segregation_energy_eV": {"r2SCAN": -0.046}, "r2SCAN": {"without_the_guest": {"neighbours_ang": "6 Ru at 2.642, 2 Ru at 2.696, 4 Ru at 2.704", "bader_charge_e": 0.0}, "neighbours_ang": "6 Ru at 2.652, 2 Ru at 2.711, 4 Ru at 2.719", "move_off_the_site_ang": 0.0, "bader_charge_e": 0.85, "segregation_on_the_coarser_mesh_eV": -0.044}}, {"height_ang": 10.25, "role": "the reference", "stands_at_eV": 0.0, "r2SCAN": {"without_the_guest": {"neighbours_ang": "6 Ru at 2.642, 6 Ru at 2.705", "bader_charge_e": 0.0}, "neighbours_ang": "6 Ru at 2.650, 6 Ru at 2.720", "move_off_the_site_ang": 0.0, "bader_charge_e": 0.84}}], "relaxation_volume_at_the_reference_from_the_cell's_pressure_r2SCAN_ang3": 1.9, "clean_fault_r2SCAN": {"energy_mJ_per_m2": 1213, "expansion_along_the_normal_ang": 0.19, "volume_for_each_site_ang3": 13.62}, "perfect_crystal_r2SCAN": {"space_group": "P6_3/mmc (194)", "unstrained_cell_to_which_the_indices_refer": {"a_ang": 2.704, "b_ang": 2.704, "c_ang": 4.263, "alpha": 90.0, "beta": 90.0, "gamma": 120.0}, "bulk_modulus_at_fixed_shape_and_sites_GPa": 338}, "structures_r2SCAN": {"about": "The atoms are those nearest the guest, in Å from it, with z along the fault's normal.", "cell_ang": [[5.409, -8.525, 0.0], [5.409, 8.525, 0.0], [0.27, 0.0, 21.272]], "at_a_height_of_-0.83_ang": ["Mo 0.000 0.000 0.000", "Ru 0.237 0.000 2.530", "Ru 1.335 2.135 -0.942", "Ru 1.335 -2.135 -0.942", "Ru 2.696 0.000 -0.042", "Ru -1.374 2.135 -0.935", "Ru -1.374 -2.135 -0.935", "Ru -2.753 0.000 -0.047", "Ru 1.332 0.000 -2.428", "Ru -1.367 0.000 -2.410", "Ru -1.103 2.177 1.632", "Ru -1.103 -2.177 1.632", "Ru 1.600 2.107 1.620", "Ru 1.600 -2.107 1.620", "Ru -2.434 0.000 2.509", "Ru -0.020 2.128 -3.198", "Ru -0.020 -2.128 -3.198", "Ru 2.961 0.000 2.515", "Ru -0.028 4.245 -0.045", "Ru -0.028 -4.245 -0.045", "Ru 0.251 2.134 3.988", "Ru 0.251 -2.134 3.988", "Ru -3.800 -2.114 1.626", "Ru -3.800 2.114 1.626", "Ru 4.036 -2.135 -0.934", "Ru 4.036 2.135 -0.934", "Ru 2.687 2.132 -3.208", "Ru 2.687 -2.132 -3.208", "Ru 4.037 0.000 -2.407", "Ru -2.724 -2.131 -3.206"], "at_the_reference": ["Mo 0.000 0.000 0.000", "Ru -1.360 -2.134 0.783", "Ru -1.360 2.134 0.783", "Ru 1.360 -2.134 0.784", "Ru 1.360 2.134 0.784", "Ru 0.000 -2.136 -1.573", "Ru 0.000 2.136 -1.573", "Ru -1.363 0.000 -2.353", "Ru 1.354 0.000 2.359", "Ru 1.363 0.000 -2.353", "Ru -1.354 0.000 2.359", "Ru 2.721 0.000 -0.005", "Ru -2.721 0.000 -0.005", "Ru 2.703 -2.130 -1.562", "Ru 2.703 2.130 -1.562", "Ru 0.000 -2.129 3.124", "Ru 0.000 2.129 3.124", "Ru -2.703 -2.131 -1.562", "Ru -2.703 2.131 -1.562", "Ru 0.000 4.251 0.002", "Ru 0.000 -4.251 0.002", "Ru -1.353 -2.133 -3.901", "Ru -1.353 2.133 -3.901", "Ru 1.353 -2.133 -3.901", "Ru 1.353 2.133 -3.901", "Ru 4.057 -2.135 0.779", "Ru 4.057 2.135 0.779", "Ru -2.704 -2.132 3.130", "Ru -2.704 2.132 3.130", "Ru 2.704 -2.132 3.130"]}, "notes_on_the_results": {"doubts": ["The two farthest sites differ by 0.046 eV, or 18% of the largest energy near the fault, so the reference is that uncertain."]}, "run_times": ["r²SCAN relaxation of the perfect crystal, in the DFT code (2 atoms): 19 s on 8 vCPUs (AMD EPYC).", "r²SCAN single points of the perfect crystal, in the DFT code (18 atoms): 277 s on 8 vCPUs (AMD EPYC).", "r²SCAN relaxations and single points along a slip, in the DFT code (18 atoms): 1,127 s on 16 vCPUs (AMD EPYC).", "a search of a guest's sites and forms on the learned potential PET-MAD (144 atoms): 41 s on 16 vCPUs (AMD EPYC).", "r²SCAN runs of the wide cell without a guest, in the DFT code, 2 runs (144 atoms): 266 to 1,258 s each on 16 vCPUs (AMD EPYC).", "r²SCAN relaxation and single point of a guest at one site, in the DFT code, 5 runs (144 atoms): 4,427 to 5,062 s each on 16 vCPUs (AMD EPYC).", "PBEsol search for the perfect crystal's volume, in the DFT code (2 atoms): 7 s on 8 vCPUs (AMD EPYC).", "PBEsol single points on r²SCAN's structures, in the DFT code, 3 runs (144 atoms): 727 to 817 s each on 16 vCPUs (AMD EPYC).", "RPBE search for the perfect crystal's volume, in the DFT code (2 atoms): 9 s on 8 vCPUs (AMD EPYC).", "RPBE single points on r²SCAN's structures, in the DFT code, 3 runs (144 atoms): 956 to 1,153 s each on 16 vCPUs (Intel Xeon)."]}